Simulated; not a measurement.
{"formula": "Ba4Cu2O7", "space_group": "P2_1/c", "property": "magnetic ground state among collinear orders", "method": {"name": "r²SCAN", "program": "dft", "known_error": "On insulators without a U in our tests, it told rightly whether a magnet has a net moment or is an antiferromagnet in 124 of 135, missed measured ordered moments by 0.4 μB on average, and gave an order to 9 of 22 that really have none."}, "notes": ["In our tests on oxides and fluorides of Cu or Ag that is beyond divalent, the gap in r²SCAN was typically 45 to 65% narrower than HSE06's, which may itself be too wide."], "values": {"magnetic_order": "none", "kind_of_order_is_decided_in_this_method": true, "net_moment_μB_per_formula_unit": 0.0}, "structure": {"cell": {"a": 7.015, "b": 5.729, "c": 11.351, "beta": 113.9}, "sites": [["Ba", "4e", 0.287, 0.2409, 0.9388], ["Ba", "4e", 0.2871, 0.7364, 0.7049], ["Cu", "4e", 0.0002, 0.745, 0.3836], ["O", "2a", 0, 0, 0], ["O", "4e", -0.0001, 0.0203, 0.7234], ["O", "4e", 0.2938, 0.24, 0.6853], ["O", "4e", 0.2943, 0.743, 0.9614]], "relaxed_in": "r²SCAN", "starting_structure": "a guess, made by putting other elements into another crystal's structure, and relaxing or resizing it with learned potentials"}, "ground_state": {"method": "r²SCAN", "program": "dft", "energy_above_hull_meV_per_atom": 0}, "notes_on_the_results": {"notes": ["No lower state came from starting with parallel or opposed spins."]}}